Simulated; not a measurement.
{"property": "nucleation of a metal on a surface: a small cluster, flat against heaped", "metal": "Cu", "atoms": 6, "substrate": "bare Ge(100), with buckled dimers (p(2×2))", "series": ["Cu clusters on bare Ge(100), with buckled dimers (p(2×2)), by the number of atoms", "Clusters of 6 atoms on bare Ge(100), with buckled dimers (p(2×2)), by the metal", "Clusters of 6 Cu atoms, by the substrate"], "slab": "The slab was cut from the bulk crystal, with 7 atomic layers and an H-capped back. The lowest 2 layers and their H are held. Its cell has 72 atoms. The p(2×2) buckling stands in for the real face's closely related c(4×2).", "method": "Plane-wave PAW DFT, with a dipole correction, a 2×2 k-mesh shifted off Γ and 0.03 eV of Gaussian smearing, from which the energies are extrapolated to none. r²SCAN+rVV10 (cutoff 510 eV) chose the structures. PBEsol (510 eV) and rev-vdW-DF2 (510 eV) relaxed those again wherever they give a value, with no wider search. All are on r²SCAN+rVV10's lattice. HSE06+D3(BJ) (510 eV) gives single points on r²SCAN+rVV10's structures. In the DFT code each final energy had a search for lower electronic states with collinear spins, which doesn't try every magnetic order. There is no spin–orbit, zero-point or thermal term, and no vibrations were calculated. The free atom is in each method's lowest state, which needn't be the real atom's.", "search": "The learned potentials PET-MAD-S v1.6.0 and PET-OMat-S v1.0.0 (with D3) and a third one relaxed 638 random, grown and altered starts, some of them as deep as the lone adatom, and any that split or came within 4.3 Å of its periodic image was dropped. r²SCAN+rVV10 at 450 eV on a 1×1 k-mesh shifted off Γ began to relax 48 of their low structures, and went on with 11, of which 3 had the full settings. A potential also chose some of the relaxations' steps, but every structure here ends on DFT's own forces (at most 0.06 eV/Å, or 0.08 in the other relaxed methods). The lone adatom was relaxed from a structure that another search had found. In rev-vdW-DF2 the lone adatom is a lower one, at another site or spin than the one that is printed, from a separate search for its diffusion in the same cell. The clusters had no such search, so that is left out of the agreement on the binding's sign.", "definitions": "A cluster is heaped if an atom sits on top of others, or stands over 1.2 Å above one and clearly further from the slab, so an upright one counts. Any other is called flat, and can be tilted, puckered or even three-dimensional. Either may be a saddle. One under which a bond of the slab has parted counts apart, as reacted. Reactions, alloying and defects weren't searched for. But for their difference, the energies are of the lower of flat and heaped, and a positive binding is a gain.", "known_errors": "This method missed our own marks against measurements. In r²SCAN+rVV10, dimers' binding on metals had a median error of 47% (0.09 eV; always guessing the measured median gives 34%), too strong in 6 of 14, with the right sign in 10 of 11 changes over 0.1 eV. Lone atoms' binding, nearly all on metals, had a median error of 26% (0.53 eV; always guessing the measured median gives 15%), too strong in 21 of 26, with the right sign in 48 of 62 changes over 0.1 eV. Whether the flat cluster of six is the lower gave the observed wetting in 50 of 59 pairs, and wrongly said 'wets' in 9 and 'does not wet' in 0, while guessing that metals alone are wetted gets 50. No nitride, silica or passivated face was among these. A search of twice the effort from another seed, on 25 random pairs of this sort, ended over 0.1 eV lower for 8 of 129 structures and as much higher for 1 (by at most 1.2 eV, or 11% of that one's binding against free atoms). It found 6 forms that the first hadn't, and missed 3. With a denser mesh (and a metal one layer thicker) or a wider sheet, the binding per atom of 12 clusters of four against free atoms moved by at most 0.09 eV (2%). Heaped less flat moved by at most 0.11 eV (10% of its mean size), but for one case whose new search missed the lowest heap, by 2.0 eV.", "doubts": ["Some of these results are doubtful; see the notes after them."], "note": "Its heaped form reaches 2.5 Å deeper than the flat one, into the surface or a hollow of it, and so isn't a mound on top.", "energies_eV": {"heaped less flat, for the whole cluster (positive if flat is lower)": {"r²SCAN+rVV10": 0.1, "PBEsol": -0.16, "rev-vdW-DF2": -0.26, "HSE06+D3(BJ)": -0.16}, "binding per atom, against lone adatoms": {"r²SCAN+rVV10": -0.02, "PBEsol": -0.17, "rev-vdW-DF2": -0.07, "HSE06+D3(BJ)": 0.13}, "binding of the last atom, against a lone adatom": {"r²SCAN+rVV10": 0.09, "PBEsol": 0.08, "rev-vdW-DF2": 0.05}, "energy per atom over the bulk metal": {"r²SCAN+rVV10": 0.71, "PBEsol": 0.65, "rev-vdW-DF2": 0.59}, "binding per atom, against free atoms": {"r²SCAN+rVV10": 3.42, "PBEsol": 3.43, "rev-vdW-DF2": 3.01, "HSE06+D3(BJ)": 2.95}, "binding against two clusters, of 4 and 2 atoms": {"r²SCAN+rVV10": 0.13, "PBEsol": 0.12, "rev-vdW-DF2": 0.35, "HSE06+D3(BJ)": 0.05}, "binding against two clusters, of 3 and 3 atoms": {"r²SCAN+rVV10": 0.54, "PBEsol": 0.08, "rev-vdW-DF2": 0.07}}, "agreement_on_the_sign": {"heaped less flat, for the whole cluster (positive if flat is lower)": "the methods disagree", "binding per atom, against lone adatoms": "the methods disagree"}, "reacted_over_the_lowest_intact_in_r²SCAN+rVV10_eV": -0.5, "structures_in_r²SCAN+rVV10": {"surface_cell_ang": [[11.31, 0.0], [0.0, 11.31]], "flat": {"shape": "planar", "raised_atoms": 0, "distances_between_neighbours_ang": [2.39, 2.39, 2.4, 2.4, 2.41, 2.44, 2.44, 2.45], "each_atom's_nearest_in_the_slab_ang": ["Ge 2.55, Ge 2.55", "Ge 2.43, Ge 2.48, Ge 2.48", "Ge 2.43, Ge 2.48, Ge 2.48", "Ge 2.57, Ge 2.57", "Ge 2.40, Ge 2.45, Ge 2.65", "Ge 2.40, Ge 2.45, Ge 2.66"], "heights_over_the_clean_slab's_highest_atom_but_H_ang": [0.49, 0.51, 0.51, 0.72, 0.59, 0.59], "largest_move_of_a_slab_atom_but_H_ang": 0.95, "bader_charge_e": 0.26, "atoms'_Hirshfeld_moments_muB": [0.0, 0.0, 0.0, 0.0, 0.0, 0.0], "moment_of_the_cell_muB": 0.0, "highest_filled_and_lowest_empty_level_on_the_mesh_from_the_vacuum_eV": [-4.78, -4.53], "binding_within_the_cluster_lifted_off_and_frozen_eV": 10.34, "binding_of_that_frozen_cluster_to_the_slab_eV": 10.19, "distance_to_its_periodic_image_ang": 6.8, "atoms_from_its_middle_ang": ["Cu -2.44 -2.43 -0.08", "Cu -1.86 -0.12 -0.06", "Cu -0.12 -1.86 -0.05", "Cu 0.49 0.49 0.15", "Cu 2.81 1.11 0.02", "Cu 1.11 2.81 0.02"], "nearest_slab_atoms_ang": ["Ge 5.16 1.22 -0.47", "Ge 1.21 5.16 -0.47", "Ge -1.23 2.03 -0.98", "Ge 2.04 -1.23 -0.98", "Ge 3.39 0.44 -2.27", "Ge 0.44 3.39 -2.27", "Ge -2.58 0.36 -2.38", "Ge 0.36 -2.58 -2.38", "Ge -0.69 -4.18 -0.71", "Ge -4.18 -0.68 -0.70"]}, "heaped": {"shape": "three-dimensional", "raised_atoms": 2, "distances_between_neighbours_ang": [2.38, 2.39, 2.44, 2.46, 2.5, 2.52, 2.59, 2.7], "each_atom's_nearest_in_the_slab_ang": ["Ge 2.42, Ge 2.46, Ge 2.50, Ge 2.51, Ge 2.52, Ge 2.63", "Ge 2.44, Ge 2.56", "Ge 2.40, Ge 2.46", "Ge 2.44, Ge 2.46, Ge 2.49", "Ge 2.39, Ge 2.49, Ge 2.49, Ge 2.53, Ge 2.61", "Ge 2.37, Ge 2.64"], "heights_over_the_clean_slab's_highest_atom_but_H_ang": [-2.02, 0.38, 0.36, 0.39, -1.88, -0.1], "largest_move_of_a_slab_atom_but_H_ang": 1.05, "bader_charge_e": 0.34, "atoms'_Hirshfeld_moments_muB": [0.0, 0.0, 0.0, 0.0, 0.0, 0.0], "moment_of_the_cell_muB": 0.0, "highest_filled_and_lowest_empty_level_on_the_mesh_from_the_vacuum_eV": [-4.85, -4.63], "binding_within_the_cluster_lifted_off_and_frozen_eV": 10.1, "binding_of_that_frozen_cluster_to_the_slab_eV": 10.33, "distance_to_its_periodic_image_ang": 7.6, "atoms_from_its_middle_ang": ["Cu -1.01 -2.14 -1.54", "Cu -1.51 -1.30 0.85", "Cu 0.82 -0.34 0.84", "Cu -1.19 1.05 0.86", "Cu 1.96 0.65 -1.40", "Cu 0.92 2.08 0.38"], "nearest_slab_atoms_ang": ["Ge -1.03 3.33 -0.12", "Ge 1.32 -1.64 -1.18", "Ge 3.21 -0.35 0.56", "Ge 0.08 -3.12 0.49", "Ge -3.42 0.29 0.25", "Ge -1.69 -4.46 -1.05", "Ge -1.94 1.37 -1.46", "Ge 2.62 2.84 -2.39", "Ge 4.31 1.39 -1.03", "Ge -3.16 -2.99 -2.51", "Ge -0.26 0.01 -2.62", "Ge -1.69 -1.55 -4.01", "Ge 1.14 4.33 -0.99", "Ge 1.24 1.40 -4.00"]}, "reacted": {"shape": "three-dimensional", "distances_between_neighbours_ang": [2.42, 2.43, 2.48, 2.51, 2.58, 2.73, 3.23, 3.3], "each_atom's_nearest_in_the_slab_ang": ["Ge 2.35, Ge 2.39, Ge 2.56, Ge 2.57", "Ge 2.38, Ge 2.43, Ge 2.57, Ge 2.59, Ge 2.62", "Ge 2.37, Ge 2.43, Ge 2.58, Ge 2.65, Ge 2.67", "Ge 2.31, Ge 2.37, Ge 2.38", "Ge 2.34, Ge 2.36, Ge 2.44, Ge 2.48, Ge 2.61, Ge 2.66", "Ge 2.37, Ge 2.46, Ge 2.47, Ge 2.57"], "heights_over_the_clean_slab's_highest_atom_but_H_ang": [-1.44, -1.67, -1.85, -0.23, -2.25, -0.56], "slab_bonds_parted": {"Ge–Ge": 8}, "largest_move_of_a_slab_atom_but_H_ang": 2.88, "bader_charge_e": 0.01, "atoms'_Hirshfeld_moments_muB": [0.0, 0.0, 0.0, 0.0, 0.0, 0.0], "moment_of_the_cell_muB": 0.0, "highest_filled_and_lowest_empty_level_on_the_mesh_from_the_vacuum_eV": [-4.82, -4.66], "distance_to_its_periodic_image_ang": 6.4, "atoms_from_its_middle_ang": ["Cu -1.08 2.72 -0.11", "Cu 1.38 -0.66 -0.34", "Cu -1.03 -0.93 -0.51", "Cu -2.20 0.55 1.10", "Cu 2.03 -3.10 -0.91", "Cu 0.89 1.43 0.77"], "nearest_slab_atoms_ang": ["Ge -2.96 2.56 1.96", "Ge 1.60 -3.31 -3.20", "Ge -2.44 3.78 -1.71", "Ge 3.43 -1.26 -1.41", "Ge -2.77 -1.98 -1.72", "Ge 0.66 3.66 1.54", "Ge -0.21 -0.57 1.74", "Ge -3.93 -0.37 -0.24", "Ge 0.11 1.23 -1.55", "Ge 3.27 0.47 0.68", "Ge 0.65 -2.69 1.05", "Ge 4.39 -3.39 -0.20", "Ge -1.55 4.52 1.65", "Ge -1.19 -0.41 -3.04", "Ge 0.18 -4.77 -1.67", "Ge 2.61 -4.36 1.35", "Ge -1.41 -3.55 -0.20", "Ge 1.63 -6.12 -0.18"]}}, "states_in_HSE06+D3(BJ)": {"flat": {"moment_of_the_cell_muB": 0.0, "highest_filled_and_lowest_empty_level_on_the_mesh_from_the_vacuum_eV": [-4.72, -4.32]}, "heaped": {"moment_of_the_cell_muB": 0.0, "highest_filled_and_lowest_empty_level_on_the_mesh_from_the_vacuum_eV": [-4.89, -4.45]}, "clean slab": {"band_edges_from_the_vacuum_on_a_2x2_mesh_through_Gamma_eV": [-5.05, -4.41]}, "D3's_part_of_heaped_less_flat_which_can_jump_with_coordination_eV": -0.48}, "lone_adatom": {"binding_against_the_free_atom_eV": {"r²SCAN+rVV10": 3.45, "PBEsol": 3.59, "rev-vdW-DF2": 3.08, "HSE06+D3(BJ)": 2.83}, "in_r²SCAN+rVV10": {"each_atom's_nearest_in_the_slab_ang": ["Ge 2.44, Ge 2.44, Ge 2.46, Ge 2.46, Ge 2.47, Ge 2.47"], "heights_over_the_clean_slab's_highest_atom_but_H_ang": [-2.21], "largest_move_of_a_slab_atom_but_H_ang": 0.43, "bader_charge_e": -0.01, "atoms'_Hirshfeld_moments_muB": [0.1], "moment_of_the_cell_muB": 1.0, "highest_filled_and_lowest_empty_level_on_the_mesh_from_the_vacuum_eV": [-4.81, -4.52]}}, "free_atom's_unpaired_electrons": {"r²SCAN+rVV10": 1.0, "PBEsol": 1.0, "rev-vdW-DF2": 1.0, "HSE06+D3(BJ)": 1.0}, "bulk_metal_cohesive_energy_eV": {"r²SCAN+rVV10": 4.14, "PBEsol": 4.08, "rev-vdW-DF2": 3.6}, "clean_slab_in_r²SCAN+rVV10": {"band_edges_from_the_vacuum_on_a_2x2_mesh_through_Gamma_eV": [-4.95, -4.65]}, "other_runs": "Those of the lone adatom, the clean slab and the other references are in this pair's record of two atoms, and each smaller cluster's in its own.", "notes_on_the_results": {"doubts": ["The lone adatom lies 2.2 Å below the slab's highest atom but H, and so in the surface or a hollow of it.", "Under the heaped cluster of 5, a slab atom over 4.5 Å away moved by 1.0 Å, so its energy may include a change of the surface itself.", "An atom of the heaped cluster of 5 lies 2.1 Å below the slab's highest atom but H, and so in the surface or a hollow of it.", "An atom of the heaped cluster lies 2.0 Å below the slab's highest atom but H, and so in the surface or a hollow of it.", "In r²SCAN+rVV10 the lone adatom has sunk into the surface, while 6 of the 6 atoms of the cluster that the energies use lie over 1.5 Å higher. So its bindings against lone adatoms include the cost of bringing those up, and don't say how atoms bind when they meet on top of the surface.", "The lowest clusters of 2, 3 and 5 lie at another depth than this size's, by over 1.5 Å. So a binding that counts from such a one includes a change of place, and can be large and of either sign.", "With 5 and 6 Cu a reacted structure lies lower in r²SCAN+rVV10, so the intact ones that the energies use are only metastable."]}, "run_times": ["relaxations with a learned potential, and not DFT, 5 runs (78 atoms): 1 to 24 s each on one shared H100.", "search for a cluster's structures on the learned potential PET-MAD-S v1.6.0 (78 atoms): 303 s on 8 vCPUs (Intel Xeon).", "search for a cluster's structures on the learned potential PET-OMat-S v1.0.0 (78 atoms): 351 s on 8 vCPUs (Intel Xeon).", "r²SCAN+rVV10 points of a first look at a cluster, in the DFT code, 9 runs (78 atoms): 92 to 242 s each on 8 vCPUs (AMD EPYC, Intel Xeon).", "r²SCAN+rVV10 points of a first look at a cluster (first steps chosen on PET-MAD-S v1.6.0, corrected to them), in the DFT code, 10 runs (78 atoms): 103 to 322 s each on 8 vCPUs (AMD EPYC, Intel Xeon).", "r²SCAN+rVV10 points of a first look at a cluster (first steps chosen on PET-OMat-S v1.0.0, corrected to them), in the DFT code, 14 runs (78 atoms): 99 to 369 s each on 8 vCPUs (AMD EPYC, Intel Xeon).", "r²SCAN+rVV10 points that relax a cluster (first steps chosen on PET-MAD-S v1.6.0, corrected to them), in the DFT code, 5 runs (78 atoms): 55 to 347 s each on 8 vCPUs (AMD EPYC).", "r²SCAN+rVV10 points that relax a cluster (first steps chosen on PET-OMat-S v1.0.0, corrected to them), in the DFT code, 3 runs (78 atoms): 79 to 201 s each on 8 vCPUs (AMD EPYC, Intel Xeon).", "r²SCAN+rVV10 points that relax a cluster, in the DFT code (78 atoms): 30 s on 8 vCPUs (AMD EPYC).", "r²SCAN+rVV10 points that relax a cluster, with the search for lower states (first steps chosen on PET-MAD-S v1.6.0, corrected to them), in the DFT code, 2 runs (78 atoms): 808 to 813 s each on 16 vCPUs (Intel Xeon).", "r²SCAN+rVV10 points that relax a cluster, with the search for lower states (first steps chosen on PET-OMat-S v1.0.0, corrected to them), in the DFT code (78 atoms): 556 s on 16 vCPUs (Intel Xeon).", "search for a cluster's structures at the lone adatom's depth, on the learned potential PET-MAD-S v1.6.0, 3 runs (78 atoms): 158 to 311 s each on 16 vCPUs (AMD EPYC).", "search for a cluster's structures at the lone adatom's depth, on the learned potential PET-OMat-S v1.0.0, 3 runs (78 atoms): 100 to 156 s each on 16 vCPUs (AMD EPYC, Intel Xeon).", "r²SCAN+rVV10 points of a first look at a cluster (first steps chosen on PET-MAD-S v1.6.0, corrected to them), in the DFT code, 7 runs (78 atoms): 18 to 28 s each on one H100.", "r²SCAN+rVV10 points of a first look at a cluster (first steps chosen on PET-OMat-S v1.0.0, corrected to them), in the DFT code, 6 runs (78 atoms): 18 to 38 s each on one H100.", "r²SCAN+rVV10 points that relax a cluster (first steps chosen on PET-OMat-S v1.0.0, corrected to them), in the DFT code (78 atoms): 31 s on one H100.", "PBEsol points that relax a cluster, with the search for lower states (first steps chosen on PET-MAD-S v1.6.0, corrected to them), in the DFT code (78 atoms): 186 s on 16 vCPUs (AMD EPYC).", "rev-vdW-DF2 points that relax a cluster, with the search for lower states (first steps chosen on PET-MAD-S v1.6.0, corrected to them), in the DFT code (78 atoms): 259 s on 16 vCPUs (AMD EPYC).", "HSE06+D3(BJ) single point of a cluster on its slab, with the search for lower states, in the DFT code, 2 runs (78 atoms): 58 s each on one H200.", "r²SCAN+rVV10 single points of a cluster lifted off its slab, with the search for lower states, in the DFT code, 2 runs (6 atoms): 71 to 565 s each on 8 vCPUs (AMD EPYC, Intel Xeon).", "PBEsol points that relax a cluster, with the search for lower states (first steps chosen on PET-OMat-S v1.0.0, corrected to them), in the DFT code (78 atoms): 189 s on 16 vCPUs (AMD EPYC).", "rev-vdW-DF2 points that relax a cluster, with the search for lower states (first steps chosen on PET-OMat-S v1.0.0, corrected to them), in the DFT code (78 atoms): 331 s on 16 vCPUs (AMD EPYC).", "r²SCAN+rVV10 points that relax a cluster, with the search for lower states, in the DFT code (78 atoms): 59 s on one H100."]}